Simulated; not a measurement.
{"formula": "Na3RhF6", "space_group": "P2_1/c", "property": "Bader charges", "method": {"name": "r²SCAN, with Bader's analysis of the density", "program": "our DFT code", "known_error": "In our tests on over 100 crystals, our DFT code's and VASP's mean charges of an element differed by 0.01 e in the median, and by about 0.3 e at most, in perchlorates, where our DFT code's match a calculation with all the electrons."}, "notes": ["A Bader charge is not an oxidation state: in a salt it's usually smaller, and in an alloy it also counts how the atoms share the space.", "Our own script averages the atoms' charges, and gives any maximum of the density on a bond between two like atoms of a non-metal or metalloid to those atoms.", "The remaining notes are on the crystal's structure and ground state.", "In our tests on compounds of Rh, Ir, Pd, Pt or Au with oxygen or a halogen, the gap in r²SCAN was typically 30 to 50% narrower than HSE06's, which may itself be too wide."], "structure": {"cell": {"a": 5.475, "b": 5.764, "c": 9.57, "beta": 124.2}, "sites": [["Na", "2a", 0, 0, 0], ["Na", "4e", 0.2222, 0.066, 0.7436], ["Rh", "2d", 0.5, 0, 0.5], ["F", "4e", 0.1478, 0.1808, 0.4431], ["F", "4e", 0.2526, 0.7151, 0.4241], ["F", "4e", 0.3956, 0.0611, 0.2682]], "relaxed_in": "r²SCAN", "starting_structure": "a guess, made by putting other elements into another crystal's structure, and relaxing or resizing it with learned potentials"}, "values": {"mean_charges_e": {"Na": 0.91, "Rh": 1.65, "F": -0.73}, "mean_basin_volumes_Å3": {"Na": 8.1, "Rh": 11.9, "F": 14.8}}, "ground_state": {"method": "r²SCAN", "program": "our DFT code", "energy_above_hull_meV_per_atom": 0, "magnetic_order": "none"}, "run_times": {"this_property": ["Our DFT code, r²SCAN single point with Bader charges (20 atoms, 150 k-points): 8 s on 16 vCPUs (Intel Xeon)."]}}